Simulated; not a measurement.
{"series": "Selective deposition: Ru(EtCp)₂ [bis(ethylcyclopentadienyl)ruthenium] on a layer of BuCHCH₂ [1-hexene] on each surface", "what_changes": "the surface", "about": "These values are gathered from the members' own records, and the series may have further members that aren't given here. A pair of members is compared in the methods that have both. The methods disagree on it if two put it in opposite orders, each by more than any stated margin, and it's otherwise too close to tell if one is within that margin. Signs are counted likewise. A percentage is null where the mean size is within the margin. Agreement between methods doesn't show that they're right.", "quantities": [{"quantity": "the whole precursor's adsorption energy on the full layer, in eV", "methods_and_checks": ["Plane-wave PAW DFT on slabs in the DFT code. Learned potentials proposed the structures, r²SCAN+rVV10 converged them, and any other method is a single point on those. Energies have no zero-point terms. Each member has the fastest of its searched reactions, by transition-state theory at 250 °C and 10 Pa, so the sort can change along the series. A product can fall back until its by-product leaves, or until a further step uses it up, which is assumed to take a second. An H atom that splits off an arriving molecule on a metal is assumed not to return. The layer is one packing in a small periodic cell, on an ideal slab, and a missing molecule repeats in every cell. A real layer has a range of gaps, and boundaries and dirt, and can spread aside to make room. A co-reactant can also change it, as by hydrolysing a silane's remaining ligands. So these numbers don't say whether a real film grows. No barrier in a layer has been checked against a measurement. Forty cases on layers were searched again, from another seed and with twice the effort. In r²SCAN+rVV10, 76 bound states moved by 0.06 eV on average (5% of the binding), and three were lower by 0.2 to 0.9 eV. 126 reactions' tops moved by 0.15 eV (13% of their mean distance from the gas's level): 12 were lower by 0.2 to 1.3 eV, and 14 higher by 0.2 to 1.0. So the fastest rate at 250 °C moved over a hundredfold on 17 of 75 faces. Both searches share their potentials and their rules for sites, and can miss the same path. These are calculated steps on ideal slabs, and no forecast of whether or where a film grows, even where the methods agree. A rule that we built on such steps called 22 of 50 published cases of selective deposition rightly (44%), where always saying “no selectivity” gets 25."], "members": [{"member": "bare Cu(111)", "r²SCAN+rVV10": -0.9, "rev-vdW-DF2": -0.77, "optB88-vdW": -1.1}, {"member": "bare Ru(0001)", "r²SCAN+rVV10": -0.8, "rev-vdW-DF2": -0.7, "optB88-vdW": -1.05}], "agreement": {"margin": 0.1, "all methods": {"on_each_member's_sign": {"agree": 2, "disagree": 0}, "on_each_pair's_order": {"agree": 0, "disagree": 0, "too_close_to_tell": 1}}, "rev-vdW-DF2 against r²SCAN+rVV10": {"on_each_member's_sign": {"agree": 2, "disagree": 0}, "on_each_pair's_order": {"agree": 0, "disagree": 0, "too_close_to_tell": 1}, "mean_difference": 0.115, "mean_absolute_difference_as_percent_of_the_mean_size": 13.5, "mean_absolute_difference_in_changes_between_members_as_percent_of_their_mean_size": null}, "optB88-vdW against r²SCAN+rVV10": {"on_each_member's_sign": {"agree": 2, "disagree": 0}, "on_each_pair's_order": {"agree": 0, "disagree": 0, "too_close_to_tell": 1}, "mean_difference": -0.225, "mean_absolute_difference_as_percent_of_the_mean_size": 26.5, "mean_absolute_difference_in_changes_between_members_as_percent_of_their_mean_size": null}}}, {"quantity": "the energy of the fastest reaction's top on the full layer, from the reactants, in eV", "methods_and_checks": ["Plane-wave PAW DFT on slabs in the DFT code. Learned potentials proposed the structures, r²SCAN+rVV10 converged them, and any other method is a single point on those. Energies have no zero-point terms. Each member has the fastest of its searched reactions, by transition-state theory at 250 °C and 10 Pa, so the sort can change along the series. A product can fall back until its by-product leaves, or until a further step uses it up, which is assumed to take a second. An H atom that splits off an arriving molecule on a metal is assumed not to return. The layer is one packing in a small periodic cell, on an ideal slab, and a missing molecule repeats in every cell. A real layer has a range of gaps, and boundaries and dirt, and can spread aside to make room. A co-reactant can also change it, as by hydrolysing a silane's remaining ligands. So these numbers don't say whether a real film grows. No barrier in a layer has been checked against a measurement. Forty cases on layers were searched again, from another seed and with twice the effort. In r²SCAN+rVV10, 76 bound states moved by 0.06 eV on average (5% of the binding), and three were lower by 0.2 to 0.9 eV. 126 reactions' tops moved by 0.15 eV (13% of their mean distance from the gas's level): 12 were lower by 0.2 to 1.3 eV, and 14 higher by 0.2 to 1.0. So the fastest rate at 250 °C moved over a hundredfold on 17 of 75 faces. Both searches share their potentials and their rules for sites, and can miss the same path. These are calculated steps on ideal slabs, and no forecast of whether or where a film grows, even where the methods agree. A rule that we built on such steps called 22 of 50 published cases of selective deposition rightly (44%), where always saying “no selectivity” gets 25."], "members": [{"member": "bare Cu(111)", "note": "Ru(EtCp)₂ → C₁₄H₁₇Ru* + H*, by C–H scission.", "r²SCAN+rVV10": 0.72, "rev-vdW-DF2": 0.91, "optB88-vdW": 0.67}, {"member": "bare Ru(0001)", "note": "Ru(EtCp)₂ → C₁₄H₁₇Ru* + H*, by C–H scission.", "r²SCAN+rVV10": 1.27, "rev-vdW-DF2": 1.66, "optB88-vdW": 1.36}], "agreement": {"margin": 0.1, "all methods": {"on_each_member's_sign": {"agree": 2, "disagree": 0}, "on_each_pair's_order": {"agree": 1, "disagree": 0}}, "rev-vdW-DF2 against r²SCAN+rVV10": {"on_each_member's_sign": {"agree": 2, "disagree": 0}, "on_each_pair's_order": {"agree": 1, "disagree": 0}, "mean_difference": 0.29, "mean_absolute_difference_as_percent_of_the_mean_size": 29.1, "mean_absolute_difference_in_changes_between_members_as_percent_of_their_mean_size": 36.4}, "optB88-vdW against r²SCAN+rVV10": {"on_each_member's_sign": {"agree": 2, "disagree": 0}, "on_each_pair's_order": {"agree": 1, "disagree": 0}, "mean_difference": 0.02, "mean_absolute_difference_as_percent_of_the_mean_size": 7.0, "mean_absolute_difference_in_changes_between_members_as_percent_of_their_mean_size": 25.5}}}, {"quantity": "the whole precursor's adsorption energy on the layer with one molecule missing, in eV", "methods_and_checks": ["Plane-wave PAW DFT on slabs in the DFT code. Learned potentials proposed the structures, r²SCAN+rVV10 converged them, and any other method is a single point on those. Energies have no zero-point terms. Each member has the fastest of its searched reactions, by transition-state theory at 250 °C and 10 Pa, so the sort can change along the series. A product can fall back until its by-product leaves, or until a further step uses it up, which is assumed to take a second. An H atom that splits off an arriving molecule on a metal is assumed not to return. The layer is one packing in a small periodic cell, on an ideal slab, and a missing molecule repeats in every cell. A real layer has a range of gaps, and boundaries and dirt, and can spread aside to make room. A co-reactant can also change it, as by hydrolysing a silane's remaining ligands. So these numbers don't say whether a real film grows. No barrier in a layer has been checked against a measurement. Forty cases on layers were searched again, from another seed and with twice the effort. In r²SCAN+rVV10, 76 bound states moved by 0.06 eV on average (5% of the binding), and three were lower by 0.2 to 0.9 eV. 126 reactions' tops moved by 0.15 eV (13% of their mean distance from the gas's level): 12 were lower by 0.2 to 1.3 eV, and 14 higher by 0.2 to 1.0. So the fastest rate at 250 °C moved over a hundredfold on 17 of 75 faces. Both searches share their potentials and their rules for sites, and can miss the same path. These are calculated steps on ideal slabs, and no forecast of whether or where a film grows, even where the methods agree. A rule that we built on such steps called 22 of 50 published cases of selective deposition rightly (44%), where always saying “no selectivity” gets 25."], "members": [{"member": "bare Cu(111)", "r²SCAN+rVV10": -1.24, "rev-vdW-DF2": -1.04, "optB88-vdW": -1.41}, {"member": "bare Ru(0001)", "r²SCAN+rVV10": -1.0, "rev-vdW-DF2": -0.88, "optB88-vdW": -1.28}], "agreement": {"margin": 0.1, "all methods": {"on_each_member's_sign": {"agree": 2, "disagree": 0}, "on_each_pair's_order": {"agree": 1, "disagree": 0}}, "rev-vdW-DF2 against r²SCAN+rVV10": {"on_each_member's_sign": {"agree": 2, "disagree": 0}, "on_each_pair's_order": {"agree": 1, "disagree": 0}, "mean_difference": 0.16, "mean_absolute_difference_as_percent_of_the_mean_size": 14.3, "mean_absolute_difference_in_changes_between_members_as_percent_of_their_mean_size": 33.3}, "optB88-vdW against r²SCAN+rVV10": {"on_each_member's_sign": {"agree": 2, "disagree": 0}, "on_each_pair's_order": {"agree": 1, "disagree": 0}, "mean_difference": -0.225, "mean_absolute_difference_as_percent_of_the_mean_size": 20.1, "mean_absolute_difference_in_changes_between_members_as_percent_of_their_mean_size": 45.8}}}, {"quantity": "the energy of the fastest reaction's top on the layer with one molecule missing, from the reactants, in eV", "methods_and_checks": ["Plane-wave PAW DFT on slabs in the DFT code. Learned potentials proposed the structures, r²SCAN+rVV10 converged them, and any other method is a single point on those. Energies have no zero-point terms. Each member has the fastest of its searched reactions, by transition-state theory at 250 °C and 10 Pa, so the sort can change along the series. A product can fall back until its by-product leaves, or until a further step uses it up, which is assumed to take a second. An H atom that splits off an arriving molecule on a metal is assumed not to return. The layer is one packing in a small periodic cell, on an ideal slab, and a missing molecule repeats in every cell. A real layer has a range of gaps, and boundaries and dirt, and can spread aside to make room. A co-reactant can also change it, as by hydrolysing a silane's remaining ligands. So these numbers don't say whether a real film grows. No barrier in a layer has been checked against a measurement. Forty cases on layers were searched again, from another seed and with twice the effort. In r²SCAN+rVV10, 76 bound states moved by 0.06 eV on average (5% of the binding), and three were lower by 0.2 to 0.9 eV. 126 reactions' tops moved by 0.15 eV (13% of their mean distance from the gas's level): 12 were lower by 0.2 to 1.3 eV, and 14 higher by 0.2 to 1.0. So the fastest rate at 250 °C moved over a hundredfold on 17 of 75 faces. Both searches share their potentials and their rules for sites, and can miss the same path. These are calculated steps on ideal slabs, and no forecast of whether or where a film grows, even where the methods agree. A rule that we built on such steps called 22 of 50 published cases of selective deposition rightly (44%), where always saying “no selectivity” gets 25."], "members": [{"member": "bare Cu(111)", "note": "Ru(EtCp)₂ → C₁₄H₁₇Ru* + H*, by C–H scission.", "r²SCAN+rVV10": 0.1, "rev-vdW-DF2": 0.36, "optB88-vdW": 0.12}, {"member": "bare Ru(0001)", "note": "Ru(EtCp)₂ → C₁₄H₁₇Ru* + H*, by C–H scission.", "r²SCAN+rVV10": -0.21, "rev-vdW-DF2": 0.01, "optB88-vdW": -0.33}], "agreement": {"margin": 0.1, "all methods": {"on_each_member's_sign": {"agree": 0, "disagree": 0, "too_close_to_tell": 2}, "on_each_pair's_order": {"agree": 1, "disagree": 0}}, "rev-vdW-DF2 against r²SCAN+rVV10": {"on_each_member's_sign": {"agree": 0, "disagree": 0, "too_close_to_tell": 2}, "on_each_pair's_order": {"agree": 1, "disagree": 0}, "mean_difference": 0.24, "mean_absolute_difference_as_percent_of_the_mean_size": 154.8, "mean_absolute_difference_in_changes_between_members_as_percent_of_their_mean_size": 12.9}, "optB88-vdW against r²SCAN+rVV10": {"on_each_member's_sign": {"agree": 1, "disagree": 0, "too_close_to_tell": 1}, "on_each_pair's_order": {"agree": 1, "disagree": 0}, "mean_difference": -0.05, "mean_absolute_difference_as_percent_of_the_mean_size": 45.2, "mean_absolute_difference_in_changes_between_members_as_percent_of_their_mean_size": 45.2}}}]}